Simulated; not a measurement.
{"material": "amorphous Al₄₆Si₄₅Ti₉ oxide", "family": "silicate, aluminate and oxynitride glasses", "design": {"Al": 46, "Mg": 0, "Sr": 0, "La": 0, "Y": 0, "Sc": 0, "Ta": 0, "Ti": 9, "nitrogen": 0}, "nominal_atomic_percent": {"Al": 16.61, "Si": 16.25, "Ti": 3.25, "O": 63.9}, "method": "One small cell of this glass, which a learned potential quenched from the melt. r²SCAN in the DFT code relaxed the atoms without spin, in a cell whose volume the potential had set, and HSE06 was run on the result. A gap lies between a cell's highest filled and lowest empty levels at Γ, so tail and defect states count. The formation energy is from the elements' crystals and O₂ and N₂ molecules, with no correction. The quench is many orders of magnitude faster than any real melt's, and the glass has no hydrogen or pores, so a deposited film may be denser or lighter. This composition may crystallise or unmix when it is really melted.", "check_against_measurements": "None of these values has been checked against measurements.", "atoms_in_the_cell": {"Al": 12, "O": 50, "Si": 13, "Ti": 3}, "shows_crystalline_order": false, "formation_energy_ev_per_atom": -3.02, "r2scan_gap_ev": 2.371, "hse06_gap_ev": 3.782, "relaxation": {"converged": true, "steps": 8, "energy_change_ev": -0.115, "largest_force_left_ev_per_angstrom": 0.046}, "structure_from_the_learned_potential": {"cubic_cell_side_angstrom": 10.202, "positions_angstrom": {"Al": [[2.972, 7.309, 6.752], [3.907, 9.845, 5.347], [3.996, 2.0, 3.399], [0.83, 8.941, 5.487], [6.534, 7.965, 0.374], [5.634, 6.389, 8.049], [9.249, 7.275, 0.474], [4.073, 4.447, 10.125], [1.737, 1.685, 5.845], [10.011, 1.174, 3.575], [4.439, 9.06, 8.494], [5.945, 3.437, 8.137]], "O": [[7.658, 5.869, 5.605], [0.376, 7.608, 4.502], [0.403, 0.057, 2.342], [9.667, 0.358, 8.918], [8.126, 8.745, 10.14], [1.494, 3.385, 6.212], [5.499, 7.801, 9.169], [6.975, 1.06, 5.74], [4.427, 0.211, 9.557], [6.553, 5.519, 3.225], [4.625, 6.955, 6.775], [7.572, 3.836, 1.565], [7.711, 3.488, 4.548], [5.683, 2.091, 3.685], [2.016, 0.35, 0.114], [1.168, 3.998, 8.747], [6.394, 2.928, 9.707], [9.082, 5.586, 3.465], [7.518, 6.539, 0.939], [3.225, 1.257, 4.891], [4.679, 9.447, 3.877], [5.602, 8.791, 1.526], [9.687, 5.062, 7.028], [1.38, 5.396, 3.243], [9.101, 3.339, 9.802], [7.367, 3.826, 7.263], [7.07, 0.191, 8.282], [2.938, 8.63, 1.983], [4.946, 9.795, 6.852], [3.958, 0.813, 1.891], [0.968, 3.85, 1.196], [4.896, 4.817, 8.534], [1.932, 0.801, 7.378], [3.03, 3.334, 2.883], [8.299, 1.197, 3.558], [10.12, 5.859, 9.914], [5.229, 2.082, 7.375], [7.396, 6.27, 8.116], [7.941, 1.166, 0.488], [0.421, 8.689, 7.172], [0.678, 8.257, 9.938], [2.824, 8.209, 8.384], [2.625, 8.646, 5.634], [0.588, 0.474, 5.057], [2.802, 5.759, 10.066], [0.028, 7.441, 1.964], [1.852, 5.992, 7.298], [0.609, 2.72, 3.551], [5.249, 5.161, 0.986], [3.562, 2.742, 0.031]], "Si": [[0.213, 4.211, 10.042], [6.688, 5.22, 1.642], [7.137, 1.959, 4.348], [6.127, 0.805, 7.073], [4.368, 9.378, 2.323], [7.743, 2.789, 0.317], [8.191, 0.101, 9.476], [7.747, 5.062, 4.226], [0.987, 4.515, 7.207], [0.192, 6.524, 3.349], [8.067, 5.243, 7.054], [3.493, 1.162, 0.231], [1.492, 3.816, 2.759]], "Ti": [[1.059, 9.836, 8.411], [1.681, 6.72, 9.192], [1.324, 9.189, 1.337]]}}, "structure_relaxed_by_dft": {"cubic_cell_side_angstrom": 10.202, "positions_angstrom": {"Al": [[2.986, 7.304, 6.719], [3.913, 9.845, 5.358], [4.005, 2.016, 3.412], [0.824, 8.942, 5.48], [6.523, 7.958, 0.395], [5.646, 6.395, 8.038], [9.271, 7.298, 0.481], [4.119, 4.427, 10.101], [1.741, 1.666, 5.867], [9.996, 1.176, 3.578], [4.418, 9.03, 8.503], [5.948, 3.43, 8.109]], "O": [[7.649, 5.866, 5.593], [0.378, 7.58, 4.527], [0.428, 0.035, 2.38], [9.671, 0.352, 8.924], [8.109, 8.76, 10.159], [1.478, 3.371, 6.218], [5.492, 7.783, 9.183], [6.954, 1.065, 5.732], [4.417, 0.192, 9.554], [6.539, 5.494, 3.231], [4.64, 6.984, 6.773], [7.589, 3.842, 1.558], [7.741, 3.475, 4.55], [5.69, 2.134, 3.668], [2.019, 0.34, 0.144], [1.2, 4.095, 8.753], [6.392, 2.976, 9.699], [9.08, 5.571, 3.454], [7.524, 6.539, 0.938], [3.231, 1.26, 4.907], [4.713, 9.474, 3.897], [5.594, 8.784, 1.545], [9.685, 5.065, 7.021], [1.379, 5.391, 3.265], [9.098, 3.359, 9.769], [7.369, 3.816, 7.24], [7.075, 0.217, 8.287], [2.934, 8.673, 2.031], [4.941, 9.789, 6.873], [3.983, 0.824, 1.894], [0.971, 3.858, 1.194], [4.895, 4.814, 8.506], [1.927, 0.765, 7.387], [3.019, 3.333, 2.884], [8.282, 1.174, 3.541], [10.124, 5.867, 9.935], [5.21, 2.07, 7.388], [7.399, 6.256, 8.099], [7.941, 1.195, 0.472], [0.401, 8.684, 7.161], [0.673, 8.218, 9.937], [2.792, 8.194, 8.36], [2.624, 8.647, 5.621], [0.575, 0.481, 5.066], [2.829, 5.804, 10.062], [0.024, 7.439, 1.985], [1.876, 5.982, 7.24], [0.57, 2.733, 3.53], [5.255, 5.173, 0.981], [3.566, 2.735, 0.024]], "Si": [[0.21, 4.219, 10.047], [6.691, 5.212, 1.651], [7.139, 1.963, 4.343], [6.116, 0.805, 7.077], [4.379, 9.396, 2.35], [7.737, 2.812, 0.298], [8.192, 0.113, 9.481], [7.748, 5.049, 4.217], [0.987, 4.528, 7.182], [0.184, 6.513, 3.358], [8.06, 5.235, 7.032], [3.489, 1.146, 0.247], [1.485, 3.819, 2.769]], "Ti": [[1.045, 9.794, 8.403], [1.663, 6.658, 9.167], [1.328, 9.179, 1.365]]}}, "run_times": ["a learned potential's quench at 7 K/ps in LAMMPS, 4 melts to a run, 4 runs (399 atoms): 3,368 to 3,436 s each on 4 vCPUs (AMD EPYC).", "a learned potential's quench of 6 small cells in LAMMPS (83 atoms): 184 s on 4 vCPUs (AMD EPYC).", "r²SCAN relaxation, 6 runs (78 to 83 atoms): 31 to 78 s each on 16 vCPUs (AMD EPYC, Intel Xeon).", "r²SCAN single point, 6 runs (78 to 83 atoms): 6 to 14 s each on 16 vCPUs (AMD EPYC, Intel Xeon).", "HSE06 single point, 6 runs (78 to 83 atoms): 13 to 36 s each on 16 vCPUs (AMD EPYC, Intel Xeon)."]}